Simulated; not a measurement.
{"formula": "Ca2NbN3", "space_group": "C2/c", "property": "band gap", "method": {"name": "HSE06, without phonons or spin–orbit coupling, but for the values that name the coupling", "program": "dft", "known_error": "In our tests on 150 semiconductors to which it gave 1 to 4 eV, HSE06 missed the measured gap by 0.3 eV on average, and was up to about 1 eV too narrow in ionic ones."}, "notes": ["HSE06's band edges were sought on its k-mesh, at points where the ground state's bands lie at or near their edges, and where its own levels pointed to a narrower gap. So a place that symmetry doesn't fix is usually taken from those bands, and is only rough.", "Coordinates of k are in the reciprocal axes of the conventional cell."], "caution": "The crystal's structure or ground state is in some doubt; see the notes after the results.", "values": {"band_gap_eV": 2.05, "gap_type": "indirect", "valence_top_at": "Γ", "conduction_bottom_at": "near k = (0.56, 0, −0.3)", "least_direct_gap_eV": 2.57, "least_direct_gap_at": "near k = (0.56, 0, −0.3)", "band_gap_with_spin_orbit_eV": 2.05}, "structure": {"cell": {"a": 10.343, "b": 6.724, "c": 5.949, "beta": 116.94}, "sites": [["Ca", "8f", 0.1672, 0.0837, 0.0798], ["Nb", "4e", 0, 0.4195, 0.25], ["N", "4e", 0, 0.1332, 0.25], ["N", "8f", 0.1416, 0.4385, 0.0617]], "relaxed_in": "r²SCAN", "starting_structure": "a guess, made by putting other elements into another crystal's structure, and relaxing or resizing it with learned potentials"}, "ground_state": {"method": "r²SCAN", "program": "dft", "energy_above_hull_meV_per_atom": 17, "band_gap_eV": 1.44, "magnetic_order": "none"}, "notes_on_the_results": {"notes": ["Spin–orbit coupling doesn't change the gap in r²SCAN on this structure, and so is taken not to change HSE06's.", "The remaining notes are on the crystal's structure and ground state.", "The crystal lies 17 meV per atom above another structure of this formula, one from our own calculations in space group Cc."]}, "run_times": {"this_property": ["HSE06 single point with band energies (12 atoms, 80 k-points, bands at 1 k-point): 21 s on 16 vCPUs (AMD EPYC).", "r²SCAN+SOC single point with band energies (12 atoms, 48 k-points, with a search for the band edges over many further k-points): 11 s on 16 vCPUs (AMD EPYC).", "Together these used 8.5 vCPU-minutes.", "Of these, the runs added for a study of the band edges with spin–orbit coupling (methods run: r²SCAN+SOC) used 2.9 vCPU-minutes.", "A calculation may also rest on runs that weren't added for it."]}}